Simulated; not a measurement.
{"property": "binding of a point defect to a dislocation", "host": "Nb", "host_structure": "bcc", "dislocation": "1/2⟨111⟩ edge dislocation", "burgers_vector": "1/2⟨111⟩, 2.83 Å long", "line": "⟨112⟩", "glide_plane": "{110}", "defect": "Ar in place of Nb", "series": ["Substitutes for Nb, and its vacancy, at the 1/2⟨111⟩ edge dislocation in Nb, by defect", "Ar in place of Nb at the dislocations of Nb, by dislocation", "Substitutional Ar at the 1/2⟨111⟩ edge dislocation in bcc elements, by host"], "definition": "The defect's energy in the perfect crystal less that at its best place found at the core, each over the same cell without it, so that a positive value means attraction. The defect is defined by the atoms added and removed, and may take any shape.", "cell": "A periodic cell of 414 atoms, 8.0 Å long along the line, has two straight dislocations of opposite sign. Each lies 20 Å from the nearest other, and the cell was strained to cancel its mean normal stresses across the line, which leaves shear stresses of up to 0.2 GPa. One dislocation takes the defect.", "method": "Plane-wave PAW DFT in our DFT code, at 0 K, with no vibrations or spin–orbit coupling. Every run has a cutoff of 330 eV (the middle of its fade, and below the program's default for many elements) and Gaussian smearing of 0.25 eV. PBEsol relaxed the structures, at its own lattice. The values in r²SCAN and RPBE are single points on those, scaled to each one's own volume. Each supercell's energy follows our DFT code's search for lower electronic states, magnetic ones included. The reference is a perfect supercell of 216 atoms with the same length along the line. Forces are under 0.02 eV/Å, with the atoms over 11 Å across the line from the defect held, on a 1×1×2 k-mesh that is shifted by a quarter step. Half-shifted meshes of 2×2×8 and 3×3×8 in the two cells, run from the same moments with no new search, change PBEsol's binding by +0.03 eV, which is added to each method's value. They also decide between places within 0.08 eV.", "search": "At the core the learned potential PET-MAD made 47 relaxations, from unlike sites and from random leaps. DFT relaxed 5 structures: the lowest of those and some sites picked for their strain or bonding. The perfect crystal was searched likewise, with 1 in DFT.", "known_errors": "This kind of calculation narrowly missed its check against measurements. r²SCAN gave 9 of 13 bindings within a factor of 1.5 (median error 18%), while H in Al, N in Fe, O in Ta and Ag in Al were 36 to 70% too weak. Differences between like cases had 13 of 16 signs right, but a median error of 53%, where 50% was allowed. That covers only the hosts Al, Fe, Ni, Cu, Ag, Ta and W. In a test with embedded-atom potentials, this cell bound a vacancy 8% more strongly in W and 2% more strongly in Fe than a cell over twice as wide. In 5 DFT repeats, a line at least half as long again changed the binding by 0.015 eV (3%) on average. In 11 random cases, a search twice as wide and from another seed changed none by over 0.03 eV (3%). On nine bindings in Al, Cu, Mo and W, eight of them in smaller cells, r²SCAN in VASP differed by 0.012 eV (2%) on average, and by at most 0.035 eV (9%). On 27 in Al, Nb and Ta it differed by 0.029 eV (4%) on average, and most for Fe, whose moments differed too: by 0.12 eV (14%) in Ta, and by 0.23 eV in Nb, where our DFT code found no binding. In 58 tests of r²SCAN, PBEsol and RPBE on small cells, these settings gave forces within 0.5% of those at 600 eV with the default cores.", "binding_energy_eV": {"PBEsol": 1.02, "r²SCAN": 1.12, "RPBE": 1.2}, "agreement": "All find attraction. They span 0.18 eV, or 16% of their mean size.", "by_place": {"about": "PBEsol's binding at each unlike place that it relaxed, on the relaxations' mesh, plus the finer meshes' change of the best place's binding. So the other rows can be 0.1 eV off.", "columns": ["x from the core's middle (Å)", "y", "the clean site's volume (% over the crystal's)", "nearest atoms", "binding (eV)"], "rows": [[0.3, 1.9, 12.2, "10 Nb at 2.74–3.42 Å", 1.02], [-0.1, -0.1, -3.1, "8 Nb at 2.54–3.17 Å", 0.96], [-1.0, -0.1, -3.5, "7 Nb at 2.54–3.08 Å", 0.93], [-1.8, 0.0, -3.3, "7 Nb at 2.54–3.12 Å", 0.88], [13.7, 0.0, 0.1, "9 Nb at 2.62–3.22 Å", -0.02, "between the dislocations"]]}, "structures_in_PBEsol": {"about": "Of the main states. Atoms are given in Å from the guest, with z along the line, and at the core y normal to {110}. The crystal's nearest neighbours are 2.83 Å apart. A Löwdin charge depends on its basis, and suits only a comparison of the two places.", "clean_core": {"atoms_unlike_the_crystal's_by_common_neighbour_analysis_in_8.02_ang_of_line": {"other": 13}}, "at_the_core": {"ang_from_the_core's_middle": 1.9, "side": "away from the extra half-plane (stretched)", "clean_site's_Voronoi_volume_percent_over_the_crystal's": 12.2, "nearest_atoms": "10 Nb at 2.74–3.42 Å", "ang_off_its_site": 0.19, "host_atoms_that_moved_over_0.3_bonds": 0, "Lowdin_charge_e": 0.34, "moment_added_to_the_cell_muB": 0.0, "atoms": ["Ar 0.00 0.00 0.00", "Nb 1.10 2.19 -1.24", "Nb -0.98 2.18 1.47", "Nb -0.41 -2.52 -1.26", "Nb 0.44 -2.48 1.48", "Nb -1.28 -0.08 -2.71", "Nb 1.36 -0.05 2.90", "Nb -2.04 2.21 -1.28", "Nb -3.33 0.04 0.10", "Nb 3.40 0.05 0.12", "Nb 2.14 2.21 1.50", "Nb 2.37 -0.02 -2.57", "Nb 2.19 -2.53 -1.15", "Nb -2.27 -0.04 2.77", "Nb -2.15 -2.55 1.36", "Nb -2.96 -2.41 -1.30", "Nb 3.00 -2.39 1.50"]}, "in_the_perfect_crystal": {"nearest_atoms": "9 Nb at 2.62–3.23 Å", "ang_off_its_site": 0.59, "host_atoms_that_moved_over_0.3_bonds": 0, "Lowdin_charge_e": 0.49, "moment_added_to_the_cell_muB": 0.0, "atoms": ["Ar 0.00 0.00 0.00", "Nb 0.60 -1.95 -1.64", "Nb 2.57 0.46 -0.26", "Nb 0.60 0.46 2.52", "Nb -1.35 -1.95 1.13", "Nb 1.61 -1.96 1.13", "Nb -1.30 0.43 -2.91", "Nb 0.59 2.76 -1.57", "Nb -3.19 0.44 -0.23", "Nb -1.30 2.75 1.10", "Nb 1.57 0.44 -2.92", "Nb -2.29 -1.93 -1.60", "Nb -2.28 0.43 2.48", "Nb 1.57 2.80 1.12", "Nb -2.26 2.76 -1.58", "Nb 3.44 0.43 2.43", "Nb 3.44 -1.90 -1.59", "Nb -0.35 -4.22 -0.24", "Nb -0.35 -1.89 3.78"]}}, "run_times": ["PBEsol relaxation of the host alone in the dipole's cell, with a search for lower electronic states, in our DFT code (414 atoms): 116 s on one H200.", "a search of a defect's sites and shapes, with the learned potential PET-MAD, 2 runs (216 to 414 atoms): 96 to 178 s each on 16 vCPUs (AMD EPYC).", "PBEsol relaxation of the defect in the dipole's cell, with a search for lower electronic states, in our DFT code, 5 runs (414 atoms): 84 to 92 s each on one H100.", "PBEsol single point of the host alone in the dipole's cell, on a finer mesh, in our DFT code (414 atoms): 38 s on one H200.", "PBEsol single point of the defect in the dipole's cell, on a finer mesh, in our DFT code, 2 runs (414 atoms): 35 to 37 s each on one H100.", "r²SCAN single point of the defect in the dipole's cell, with a search for lower electronic states, in our DFT code (414 atoms): 136 s on one H100.", "r²SCAN single point of the host alone in the dipole's cell, with a search for lower electronic states, in our DFT code (414 atoms): 129 s on one H200.", "RPBE single point of the defect in the dipole's cell, with a search for lower electronic states, in our DFT code (414 atoms): 72 s on one H100.", "RPBE single point of the host alone in the dipole's cell, with a search for lower electronic states, in our DFT code (414 atoms): 71 s on one H200.", "PBEsol relaxation of the host alone in the perfect supercell, with a search for lower electronic states, in our DFT code (216 atoms): 700 s on 16 vCPUs (AMD EPYC).", "PBEsol relaxation of the defect in the perfect supercell, with a search for lower electronic states, in our DFT code (216 atoms): 27 s on one H100.", "PBEsol single point of the host alone in the perfect supercell, on a finer mesh, in our DFT code (216 atoms): 21 s on one H100.", "PBEsol single point of the defect in the perfect supercell, on a finer mesh, in our DFT code (216 atoms): 25 s on one H100.", "r²SCAN single point of the defect in the perfect supercell, with a search for lower electronic states, in our DFT code (216 atoms): 42 s on one H100.", "r²SCAN single point of the host alone in the perfect supercell, with a search for lower electronic states, in our DFT code (216 atoms): 1,502 s on 16 vCPUs (AMD EPYC).", "RPBE single point of the defect in the perfect supercell, with a search for lower electronic states, in our DFT code (216 atoms): 25 s on one H100.", "RPBE single point of the host alone in the perfect supercell, with a search for lower electronic states, in our DFT code (216 atoms): 779 s on 16 vCPUs (AMD EPYC)."]}